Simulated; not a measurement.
{"formula": "K5BrO6", "space_group": "C2/m", "property": "effective masses", "method": {"name": "r²SCAN without spin–orbit coupling or phonons, as the bare bands' conductivity masses, averaged over each edge's carriers at 300 K", "program": "The DFT code and BoltzTraP2 26.3.1"}, "notes": ["A carrier's mass is the harmonic mean over directions.", "The distance to the next band is the least at one k-point, among the states within 0.1 eV of the edge.", "Coordinates of k are in the reciprocal axes of the conventional cell.", "The remaining notes are on the crystal's structure and ground state.", "The gap in r²SCAN is typically 20 to 30% too narrow, by our tests."], "caution": "Some of these results are doubtful; see the notes after them.", "structure": {"cell": {"a": 6.404, "b": 10.861, "c": 6.157, "beta": 111.3}, "sites": [["K", "2a", 0, 0, 0], ["K", "4g", 0, 0.3326, 0], ["K", "4h", 0, 0.1657, 0.5], ["Br", "2d", 0, 0.5, 0.5], ["O", "4i", 0.3292, 0, 0.6795], ["O", "8j", 0.1799, 0.3805, 0.6864]], "relaxed_in": "r²SCAN", "starting_structure": "a guess, made by putting other elements into a structure that a learned potential had relaxed, and scaling its cell"}, "values": {"electron_mass_mₑ": 0.67, "electron_masses_by_direction_mₑ": {"at 11° from the normal to the ab plane": 0.57, "along b": 0.72, "at 11° from a": 0.74}, "electron_density_of_states_mass_mₑ": 0.65, "effective_density_of_conduction_states_at_300_K_per_cm3": 1.3e+19, "conduction_bottom_at": "Γ", "distance_to_the_next_conduction_band_eV": 3.37, "hole_mass_mₑ": 12, "hole_masses_by_direction_mₑ": {"at 2° from [10−1]": 9.1, "at 5° from [101]": 9.5, "along b": 27}, "hole_density_of_states_mass_mₑ": 21, "effective_density_of_valence_states_at_300_K_per_cm3": 2.5e+21, "valence_top_at": "zone-boundary point k = (0.5, 0.5, −0.5)", "distance_to_the_next_valence_band_eV": 0.0}, "ground_state": {"method": "r²SCAN", "program": "dft", "energy_above_hull_meV_per_atom": 266, "magnetic_order": "none"}, "notes_on_the_results": {"notes": ["The gap of these bands, 1.28 eV, is well under HSE06's with spin–orbit coupling, 2.50, so their edges may be other states than the real ones, or have other shapes."], "on_the_method": {"known_error": "We have no test on bands as narrow as its holes', whose masses depend strongly on the functional, and whose real carriers often hop as small polarons."}}, "run_times": {"this_property": ["r²SCAN single point with band energies, 5 runs (12 atoms, 60 k-points): from 6 s (bands at 88 k-points) to 20 s (bands at 320 k-points) on 16 vCPUs (Intel Xeon), summing to 65 s.", "BoltzTraP2, band interpolation and Boltzmann transport (12 atoms, 4 bands, 550 irreducible k-points): 7 s on 4 vCPUs (AMD EPYC).", "Together these used 18 vCPU-minutes."]}}